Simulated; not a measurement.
{"formula": "CaAl4S7", "space_group": "Pmn2_1", "property": "dielectric response", "method": {"name": "r²SCAN perturbation theory, at 0 K", "program": "dft", "known_error": "In our tests against measurements, in r²SCAN, electronic permittivities of main-group and closed-shell compounds were typically 4% too high (65 crystals), and static ones under 20 were 4% off (85, mostly measured at room temperature)."}, "notes": ["The indices and the reflectance, at normal incidence, hold well below the gap and above the vibrations, and the polarisability is by Clausius and Mossotti's relation. A single permittivity is a mean over directions, and the single index and the reflectance follow from the mean electronic permittivity. The principal indices are listed lowest first, and the birefringence is their spread.", "Tensors have x along a and y in the plane of a and b, and a Born tensor is that of the atom at its site's listed position, with a row for each direction of the field. An element's sites are numbered in the structure's order.", "The listed frequencies are harmonic, at Γ and transverse, with each degenerate set given once. Stability away from Γ wasn't calculated.", "The static permittivity is for a cell that keeps its shape, so it leaves out any part from a piezoelectric strain.", "The remaining notes are on the crystal's structure and ground state.", "The gap in r²SCAN is typically 20 to 30% too narrow, by our tests."], "values": {"static_permittivity": 7.45, "electronic_permittivity": 4.13, "ionic_permittivity": 3.32, "refractive_index": 2.03, "principal_refractive_indices": [2.016, 2.027, 2.054], "birefringence": 0.038, "reflectance_below_the_gap": 0.116, "electronic_polarisability_Å3_per_formula_unit": 35.0, "static_permittivity_tensor": [[8.22, 0, 0], [0, 7.24, 0], [0, 0, 6.9]], "electronic_permittivity_tensor": [[4.22, 0, 0], [0, 4.11, 0], [0, 0, 4.07]], "born_charges_e": [{"site": "Ca", "mean": 2.43, "tensor": [[2.78, 0, 0], [0, 2.49, 0.26], [0, 0.23, 2.03]]}, {"site": "Al1", "mean": 2.51, "tensor": [[2.48, -0.37, -0.37], [0.16, 2.77, -0.24], [0.34, 0.01, 2.27]]}, {"site": "Al2", "mean": 2.51, "tensor": [[2.52, 0.18, 0.22], [-0.36, 2.26, -0.02], [-0.55, 0.23, 2.75]]}, {"site": "S1", "mean": -1.75, "tensor": [[-2.48, 0, 0], [0, -1.48, 0.06], [0, -0.06, -1.3]]}, {"site": "S2", "mean": -1.78, "tensor": [[-1.89, -0.01, 0.59], [-0.12, -1.39, 0.3], [0.59, 0.22, -2.06]]}, {"site": "S3", "mean": -1.79, "tensor": [[-1.84, 0.31, -0.06], [0.38, -2.32, -0.05], [-0.14, 0.01, -1.19]]}, {"site": "S4", "mean": -1.79, "tensor": [[-1.43, -0.47, -0.33], [-0.35, -1.81, 0.21], [-0.43, 0.06, -2.14]]}], "infrared_active_frequencies_cm-1": [59, 78, 80, 88, 100, 104, 114, 127, 135, 138, 147, 150, 151, 162, 167, 168, 176, 183, 191, 191, 197, 209, 218, 224, 224, 238, 249, 254, 261, 312, 313, 344, 347, 355, 397, 397, 404, 417, 417, 420, 422, 428, 438, 448, 452, 458, 470, 474, 481, 493, 503, 543], "permittivity_that_each_adds": [0.08, 0.01, 0.01, 0.05, 0.19, 0.03, 0.1, 0.0, 0.01, 0.0, 0.03, 0.45, 0.01, 0.09, 0.02, 0.03, 0.13, 0.06, 0.07, 0.02, 0.12, 0.06, 0.15, 0.01, 0.0, 0.05, 0.01, 0.06, 0.07, 0.0, 0.0, 0.0, 0.02, 0.02, 0.0, 0.2, 0.03, 0.18, 0.22, 0.0, 0.0, 0.09, 0.05, 0.2, 0.02, 0.07, 0.02, 0.02, 0.12, 0.01, 0.12, 0.0], "other_optical_frequencies_cm-1": [52, 80, 117, 137, 150, 162, 184, 194, 228, 252, 365, 397, 412, 415, 463, 484, 488], "highest_polar_longitudinal_frequency_cm-1": 544}, "structure": {"cell": {"a": 15.119, "b": 6.263, "c": 6.065}, "sites": [["Ca", "2a", 0, 0.0793, 0], ["Al", "4b", 0.1203, 0.6522, 0.2228], ["Al", "4b", 0.2493, 0.8352, 0.7341], ["S", "2a", 0, 0.812, 0.3603], ["S", "4b", 0.1184, 0.7286, 0.8612], ["S", "4b", 0.1191, 0.3064, 0.3114], ["S", "4b", 0.2448, 0.8176, 0.3543]], "relaxed_in": "r²SCAN", "starting_structure": "a guess, made by putting other elements into another crystal's structure, and relaxing or resizing it with learned potentials"}, "ground_state": {"method": "r²SCAN", "program": "dft", "energy_above_hull_meV_per_atom": 53, "magnetic_order": "none"}, "notes_on_the_results": {"notes": ["Of the 3.32 that the ions add to the mean permittivity, 0.45 comes from the vibration at 150 cm⁻¹ (kinetic energy 52% S and 42% Ca). The lowest vibration that adds 0.1 or more is at 100 cm⁻¹ (58% S, 28% Ca and 14% Al), and adds 0.19. The polar vibrations' mean frequency, weighted by what each adds and taken over inverse squares, is 187 cm⁻¹. That leaves out those under 80 cm⁻¹, which together add only 0.09.", "The lowest optical vibration's kinetic energy is 63% S and 34% Al, and the highest one's 63% Al and 37% S."]}, "run_times": {"this_property": ["r²SCAN DFPT Γ-point phonons, permittivity and Born charges with their ground state (24 atoms, 18 k-points, further k-points of its own for the field's response): 76 s on 16 vCPUs (AMD EPYC)."]}}